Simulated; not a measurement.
{"series": "Ag clusters on bare NiAl(110)", "what_changes": "the number of atoms", "about": "These values are gathered from the members' own records, and the series may have further members that aren't given here. A pair of members is compared in the methods that have both. The methods disagree on it if two put it in opposite orders, each by more than any stated margin, and it's otherwise too close to tell if one is within that margin. Signs are counted likewise. A percentage is null where the mean size is within the margin. Agreement between methods doesn't show that they're right.", "quantities": [{"quantity": "binding of the last atom, against a lone adatom, in eV", "methods_and_checks": ["Slab DFT in our DFT code, on the lowest flat and heaped clusters that a search with learned potentials and DFT found. Each semilocal method relaxed those, and any hybrid's or VASP's values are single points. A positive binding is a gain. One that breaks or much stretches a bond of the slab counts as reacted, and is used only where no other was found, or where most clusters react. A cluster is heaped if an atom sits on top of others, or stands over 1.2 Å above one and clearly further from the slab, so an upright one counts. Any other is called flat, and can be tilted, puckered or even three-dimensional. Either may be a saddle. This method missed our own marks against measurements. In r²SCAN+rVV10, dimers' binding on metals had a median error of 47% (0.09 eV; always guessing the measured median gives 34%), too strong in 6 of 14, with the right sign in 10 of 11 changes over 0.1 eV. Lone atoms' binding, nearly all on metals, had a median error of 26% (0.53 eV; always guessing the measured median gives 15%), too strong in 21 of 26, with the right sign in 48 of 62 changes over 0.1 eV. Whether the flat cluster of six is the lower gave the observed wetting in 50 of 59 pairs, and wrongly said 'wets' in 9 and 'does not wet' in 0, while guessing that metals alone are wetted gets 50. No nitride, silica or passivated face was among these. The search can miss a form's lowest cluster, and the slab, its mesh or a sheet's cell can be too small. A search of twice the effort from another seed, on 25 random pairs whose surface mostly stays intact, ended over 0.1 eV lower for 8 of 129 structures and as much higher for 1 (by at most 1.2 eV, or 11% of that one's binding against free atoms). It found 6 forms that the first hadn't, and missed 3. With a denser mesh (and a metal one layer thicker) or a wider sheet, the binding per atom of 12 clusters of four against free atoms moved by at most 0.09 eV (2%). Heaped less flat moved by at most 0.11 eV (10% of its mean size), but for one case whose new search missed the lowest heap, by 2.0 eV."], "members": [{"member": "2 atoms", "r²SCAN+rVV10": 0.09, "RPBE": 0.03}, {"member": "3 atoms", "r²SCAN+rVV10": 0.11, "RPBE": 0.04}, {"member": "4 atoms", "note": "Its own record lists doubts.", "r²SCAN+rVV10": 0.06, "RPBE": -0.04}], "agreement": {"margin": 0.05, "RPBE against r²SCAN+rVV10": {"on_each_member's_sign": {"agree": 0, "disagree": 0, "too_close_to_tell": 3}, "on_each_pair's_order": {"agree": 0, "disagree": 0, "too_close_to_tell": 3}, "mean_difference": -0.0767, "mean_absolute_difference_as_percent_of_the_mean_size": 88.5, "mean_absolute_difference_in_changes_between_members_as_percent_of_their_mean_size": null}}}, {"quantity": "energy per atom over the bulk metal, in eV", "methods_and_checks": ["Slab DFT in our DFT code, on the lowest flat and heaped clusters that a search with learned potentials and DFT found. Each semilocal method relaxed those, and any hybrid's or VASP's values are single points. A positive binding is a gain. One that breaks or much stretches a bond of the slab counts as reacted, and is used only where no other was found, or where most clusters react. A cluster is heaped if an atom sits on top of others, or stands over 1.2 Å above one and clearly further from the slab, so an upright one counts. Any other is called flat, and can be tilted, puckered or even three-dimensional. Either may be a saddle. This method missed our own marks against measurements. In r²SCAN+rVV10, dimers' binding on metals had a median error of 47% (0.09 eV; always guessing the measured median gives 34%), too strong in 6 of 14, with the right sign in 10 of 11 changes over 0.1 eV. Lone atoms' binding, nearly all on metals, had a median error of 26% (0.53 eV; always guessing the measured median gives 15%), too strong in 21 of 26, with the right sign in 48 of 62 changes over 0.1 eV. Whether the flat cluster of six is the lower gave the observed wetting in 50 of 59 pairs, and wrongly said 'wets' in 9 and 'does not wet' in 0, while guessing that metals alone are wetted gets 50. No nitride, silica or passivated face was among these. The search can miss a form's lowest cluster, and the slab, its mesh or a sheet's cell can be too small. A search of twice the effort from another seed, on 25 random pairs whose surface mostly stays intact, ended over 0.1 eV lower for 8 of 129 structures and as much higher for 1 (by at most 1.2 eV, or 11% of that one's binding against free atoms). It found 6 forms that the first hadn't, and missed 3. With a denser mesh (and a metal one layer thicker) or a wider sheet, the binding per atom of 12 clusters of four against free atoms moved by at most 0.09 eV (2%). Heaped less flat moved by at most 0.11 eV (10% of its mean size), but for one case whose new search missed the lowest heap, by 2.0 eV."], "members": [{"member": "2 atoms", "r²SCAN+rVV10": 0.28, "RPBE": 0.03}, {"member": "3 atoms", "r²SCAN+rVV10": 0.26, "RPBE": 0.03}, {"member": "4 atoms", "note": "Its own record lists doubts.", "r²SCAN+rVV10": 0.26, "RPBE": 0.04}], "agreement": {"margin": 0.04, "RPBE against r²SCAN+rVV10": {"on_each_member's_sign": {"agree": 0, "disagree": 0, "too_close_to_tell": 3}, "on_each_pair's_order": {"agree": 0, "disagree": 0, "too_close_to_tell": 3}, "mean_difference": -0.233, "mean_absolute_difference_as_percent_of_the_mean_size": 87.5, "mean_absolute_difference_in_changes_between_members_as_percent_of_their_mean_size": null}}}, {"quantity": "heaped less flat, for the whole cluster (positive if flat is lower), in eV", "methods_and_checks": ["Slab DFT in our DFT code, on the lowest flat and heaped clusters that a search with learned potentials and DFT found. Each semilocal method relaxed those, and any hybrid's or VASP's values are single points. A positive binding is a gain. One that breaks or much stretches a bond of the slab counts as reacted, and is used only where no other was found, or where most clusters react. A cluster is heaped if an atom sits on top of others, or stands over 1.2 Å above one and clearly further from the slab, so an upright one counts. Any other is called flat, and can be tilted, puckered or even three-dimensional. Either may be a saddle. This method missed our own marks against measurements. In r²SCAN+rVV10, dimers' binding on metals had a median error of 47% (0.09 eV; always guessing the measured median gives 34%), too strong in 6 of 14, with the right sign in 10 of 11 changes over 0.1 eV. Lone atoms' binding, nearly all on metals, had a median error of 26% (0.53 eV; always guessing the measured median gives 15%), too strong in 21 of 26, with the right sign in 48 of 62 changes over 0.1 eV. Whether the flat cluster of six is the lower gave the observed wetting in 50 of 59 pairs, and wrongly said 'wets' in 9 and 'does not wet' in 0, while guessing that metals alone are wetted gets 50. No nitride, silica or passivated face was among these. The search can miss a form's lowest cluster, and the slab, its mesh or a sheet's cell can be too small. A search of twice the effort from another seed, on 25 random pairs whose surface mostly stays intact, ended over 0.1 eV lower for 8 of 129 structures and as much higher for 1 (by at most 1.2 eV, or 11% of that one's binding against free atoms). It found 6 forms that the first hadn't, and missed 3. With a denser mesh (and a metal one layer thicker) or a wider sheet, the binding per atom of 12 clusters of four against free atoms moved by at most 0.09 eV (2%). Heaped less flat moved by at most 0.11 eV (10% of its mean size), but for one case whose new search missed the lowest heap, by 2.0 eV."], "members": [{"member": "3 atoms", "r²SCAN+rVV10": 1.0, "RPBE": 0.54}, {"member": "4 atoms", "note": "Its own record lists doubts.", "r²SCAN+rVV10": 0.5, "RPBE": 0.2}], "agreement": {"margin": 0.05, "RPBE against r²SCAN+rVV10": {"on_each_member's_sign": {"agree": 2, "disagree": 0}, "on_each_pair's_order": {"agree": 1, "disagree": 0}, "mean_difference": -0.38, "mean_absolute_difference_as_percent_of_the_mean_size": 50.7, "mean_absolute_difference_in_changes_between_members_as_percent_of_their_mean_size": 32.0}}}]}